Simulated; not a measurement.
{"formula": "GaIrSe3", "space_group": "Pnma", "property": "Bader charges", "method": {"name": "r²SCAN, with Bader's analysis of the density", "program": "our DFT code", "known_error": "In our tests on over 100 crystals, our DFT code's and VASP's mean charges of an element differed by 0.01 e in the median, and by about 0.3 e at most, in perchlorates, where our DFT code's match a calculation with all the electrons."}, "notes": ["Sites are numbered by element in the order of the structure's list, and are given only where an element's atoms differ by 0.05 e or more.", "A Bader charge is not an oxidation state: in a salt it's usually smaller, and in an alloy it also counts how the atoms share the space.", "Our own script averages the atoms' charges, and gives any maximum of the density on a bond between two like atoms of a non-metal or metalloid to those atoms.", "The values leave out spin–orbit coupling.", "The remaining notes are on the crystal's structure and ground state.", "The gap in r²SCAN is typically 20 to 30% too narrow, by our tests."], "values": {"mean_charges_e": {"Ga": 1.03, "Ir": 0.29, "Se": -0.44}, "charges_of_unlike_sites_e": {"Se1": -0.4, "Se2": -0.57, "Se3": -0.35}, "mean_basin_volumes_Å3": {"Ga": 15.4, "Ir": 17.9, "Se": 28.7}}, "structure": {"cell": {"a": 10.218, "b": 3.805, "c": 12.641}, "sites": [["Ga", "4c", 0.2481, 0.25, 0.2077], ["Ir", "4c", 0.4035, 0.25, 0.8945], ["Se", "4c", 0.2605, 0.25, 0.3979], ["Se", "4c", 0.3981, 0.25, 0.6947], ["Se", "4c", 0.4392, 0.25, 0.0905]], "relaxed_in": "r²SCAN", "starting_structure": "a guess, made by putting other elements into another crystal's structure, and relaxing or resizing it with learned potentials"}, "ground_state": {"method": "r²SCAN", "program": "our DFT code", "energy_above_hull_meV_per_atom": 0, "magnetic_order": "none"}, "notes_on_the_results": {"notes": ["The basins leave out 3% of the cell, where the density is under 0.001 electrons per bohr³."]}, "run_times": {"this_property": ["Our DFT code, r²SCAN single point with Bader charges (20 atoms, 84 k-points): 61 s on 4 vCPUs (AMD EPYC)."]}}